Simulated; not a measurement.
{"material": "Pmc2₁ ScAlN₂(010) [wurtzite (10-10)] on R-3m RbTbS₂(10-11)", "family": "junctions of semiconductors and insulators", "design": {"substrate": "RbTbS2", "film": "ScAlN2", "fit": 1}, "method": "One abrupt interface between two stoichiometric slabs in vacuum, at 0 K, with the film strained to the substrate. Indices are on the axes of each space group's standard setting. Each crystal was relaxed beforehand in r²SCAN+rVV10 in VASP. The learned potential PET-MAD ranked its faces and endings, and with D3 chose the arrangement, and but for magnetic metals and some other magnets set the film's thinning and inner displacements and each slab's far face, which DFT holds as they are. r²SCAN+rVV10 in our DFT code (PAW, 480 eV, dipole correction) relaxed up to 6 Å on each side of the interface, and the same atoms of each slab alone, for up to three pairs of endings. The values are those of the pair with the highest work of separation less the cost of its two cuts, which is the potential's less what the bare slabs gain in DFT. Band edges are those of the unstrained bulk crystals in HSE06, plus any spin–orbit shift from r²SCAN in VASP, lined up by the atoms' potentials in each slab's middle, and followed to the interface along any field there.", "check_against_measurements": {"summary": "The valence offsets were compared with published measurements on 103 pairs, whatever face was measured, and the conduction offsets on 40, many of them derived from measured gaps. They were 0.91 and 0.93 eV off (root mean square). Half of the valence offsets were within 0.38 eV, but 19 missed by over 1 eV, and the worst by 3.9 eV. Sorted afterwards, those with a face that is said to be made neutral by a partly filled plane, or with a warning of a field, did no better than predicting no change, and those with a gap of over 6 eV were about 1.2 eV off. The work and the dipole are unchecked. About a fifth of the library was added after this comparison: most of its magnets, ordered alloys and semimetals, every crystal of over 24 atoms, and those with Pr, Nd or a noble gas.", "properties": {"valence offset": {"bar": "missed, with a mean error in a change of 0.92 eV, against a bar of 0.35 and 1.76 for predicting no change", "least_change_taken_as_resolved": "0.95 eV"}, "conduction offset": {"bar": "missed, with a mean error in a change of 0.70 eV, against a bar of 0.35 and 1.42 for predicting no change", "least_change_taken_as_resolved": "0.95 eV"}}}, "known_limit": "Where our DFT code holds a lanthanide's 4f shell in the core, it uses pslibrary's PAW files with an added f projector. That projector was set by agreement with VASP, so a repeat in VASP isn't wholly independent.", "warnings": ["Under this face, ScAlN₂'s ordered cell has planes with unlike shares of Sc and Al, where a random alloy's are alike. So its bare levels and the values belong to this ordering and ending, and needn't be the alloy's.", "The 4f electrons of Tb are held in the core, as for a trivalent atom, by pslibrary's PAW files with an added f projector that was set by agreement with VASP.", "ScAlN₂ is a small ordered cell, which stands for a crystal whose mixed atoms are usually disordered. Its gap and band edges may differ from a random one's by a few tenths of an eV.", "Nothing tests how far the two crystals would react in time, or whether this interface could be grown. Other faces, endings or oxygen contents can give very different values."], "caution": "Some of these results are doubtful; see the notes after them.", "substrate": {"formula": "RbTbS2", "space_group": "R-3m", "lattice_lengths_A": [4.062, 4.062, 22.829], "face": "(10-11)", "cells_in_the_ending": 2, "outer_planes_before_relaxing": "Rb, S₂ at 0.8 Å, Tb₂ at 1.7 Å, S₂ at 2.7 Å", "on_the_relaxed_bare_face": "each element's outermost atom lies at a depth of 0.0 Å for Rb, 1.0 Å for S and 2.1 Å for Tb", "hse06_gap_eV": 3.13, "r2scan_rvv10_gap_without_spin_orbit_coupling_eV": 2.59, "spin_orbit_coupling_included": true, "bare_ionisation_energy_eV": 4.81, "bare_electron_affinity_eV": 1.68}, "film": {"formula": "ScAlN2", "space_group": "Pmc2_1", "lattice_lengths_A": [3.322, 5.916, 4.934], "face": "(010)", "cells_in_the_ending": 1, "outer_planes_before_relaxing": "ScN, AlN at 1.0 Å, AlN at 2.8 Å", "on_the_relaxed_bare_face": "each element's outermost atom lies at a depth of 0.0 Å for Sc, 0.0 Å for N and 0.9 Å for Al", "note": "The lattice lengths are the unstrained crystal's, and the bare levels the strained film's.", "hse06_gap_eV": 4.21, "r2scan_rvv10_gap_without_spin_orbit_coupling_eV": 3.37, "spin_orbit_coupling_included": false, "bare_ionisation_energy_eV": 4.4, "bare_electron_affinity_eV": 0.19}, "fit": "4 cells of ScAlN₂(010) on 2 of RbTbS₂(10-11), with [201] along [01-1-1], in 62.6 Å² and 176 atoms; the film is strained by −0.2% and −4.4% in the plane and +2.1% along its normal", "values": {"valence_offset_eV": 1.66, "conduction_offset_eV": 2.74, "work_of_separation_J_per_m2": 0.78, "shortest_distance_across_A": 2.71, "interface_dipole_eV": 1.25, "alignment": "staggered (type II), with the lower conduction edge in RbTbS₂ and the higher valence edge in ScAlN₂"}, "standard_errors": {}, "definitions": {"valence_offset_eV": "The film's valence edge less the substrate's.", "conduction_offset_eV": "The film's conduction edge less the substrate's.", "work_of_separation_J_per_m2": "The energy to part the interface into two relaxed slabs, with the film still strained.", "shortest_distance_across_A": "The shortest distance between an atom of the substrate and one of the film.", "interface_dipole_eV": "How far joining raises the film's levels against the substrate's, from where a common vacuum level puts them."}, "search": ["the learned potential PET-MAD, with D3's dispersion, relaxed 32 placings, and has a work of separation of 0.89 J/m² for this one", "RbTbS₂(10-11) is made neutral by a partly filled outer plane, and ends, before relaxing and in 2 cells of its face, in Rb, S₂ at 0.8 Å, Tb₂ at 1.7 Å, S₂ at 2.7 Å", "ScAlN₂ ends, before relaxing and in one cell of its face, in ScN, AlN at 1.0 Å, AlN at 2.8 Å", "ScAlN₂'s indices are on its ordered cell's axes, and its (010) is the (10-10) face of its parent wurtzite", "the potential has no spin, and was given Y in place of Tb"], "other_endings": [], "bonding": "shortest distance across 2.71 Å (Sc–S, the film's atom first); contacts within 1.17 times their covalent radii and 0.7 Å of both atoms' shortest: Sc–S 4.8 per nm² at 2.71–2.85 Å, N–Rb 3.2 per nm² at 2.77–2.80 Å, Al–Rb 1.6 per nm² at 3.18 Å", "structure": {"cell_A": [[-2.031, 7.7, 0.0], [-8.124, 0.0, 0.0], [0.0, 0.0, 60.48]], "symbols": "Rb S S Tb Tb S S Rb Rb S S Tb Tb S S Rb Rb S S Tb Tb S S Rb Rb S S Tb Tb S S Rb Rb S S Tb Tb S S Rb Rb S S Tb Tb S S Rb Sc N Al N N Al N Sc Sc N Al N N Al N Sc Sc N Al N N Al N Sc Sc N Al N N Al N Sc Sc N Al N N Al N Sc Sc N Al N N Al N Sc Sc N Al N N Al N Sc Sc N Al N N Al N Sc Sc N Al N N Al N Sc Sc N Al N N Al N Sc Sc N Al N N Al N Sc Sc N Al N N Al N Sc Sc N Al N N Al N Sc Sc N Al N N Al N Sc Sc N Al N N Al N Sc Sc N Al N N Al N Sc", "substrate_atoms": 48, "positions_from_the_learned_potential_A": [[-6.12, 4.83, 7.91], [-4.09, 7.06, 8.94], [-8.09, 7.11, 8.91], [-8.14, 0.68, 10.0], [-4.05, 0.74, 10.05], [-6.11, 2.52, 10.73], [-2.01, 2.46, 10.79], [-4.01, 4.95, 11.47], [-8.18, 4.96, 11.44], [-2.02, 7.46, 12.48], [-6.1, 7.46, 12.5], [-6.09, 1.47, 13.34], [-2.03, 1.45, 13.35], [-4.06, 3.08, 14.26], [-8.12, 3.08, 14.26], [-2.03, 5.56, 15.07], [-6.09, 5.56, 15.07], [-6.09, 0.34, 15.87], [-2.03, 0.34, 15.87], [-4.06, 1.97, 16.8], [-8.12, 1.97, 16.8], [-2.03, 3.61, 17.74], [-6.09, 3.61, 17.74], [-8.12, 6.09, 18.54], [-4.06, 6.09, 18.54], [-4.06, 0.87, 19.35], [-8.12, 0.87, 19.35], [-2.03, 2.51, 20.28], [-6.09, 2.51, 20.28], [-8.12, 4.15, 21.22], [-4.06, 4.15, 21.22], [-6.09, 6.63, 22.02], [-2.03, 6.63, 22.02], [-2.03, 1.41, 22.82], [-6.09, 1.41, 22.82], [-8.13, 3.03, 23.71], [-4.06, 3.03, 23.72], [-6.1, 4.65, 24.7], [-2.01, 4.72, 24.71], [-4.04, 7.14, 25.42], [-8.13, 7.21, 25.51], [-8.25, 1.9, 26.36], [-3.98, 1.93, 26.17], [-6.14, 3.4, 27.09], [-1.93, 3.76, 27.19], [-4.16, 4.41, 28.5], [-7.89, 5.27, 28.04], [-5.55, 7.43, 28.42], [-7.36, 2.56, 52.57], [-5.6, 4.82, 52.55], [-4.58, 3.52, 51.64], [-5.77, 2.01, 51.48], [-4.26, 3.93, 49.83], [-3.1, 5.4, 49.69], [-7.17, 2.83, 48.73], [-5.83, 4.5, 48.68], [-7.35, 2.57, 46.61], [-5.64, 4.75, 46.56], [-4.61, 3.47, 45.58], [-5.78, 2.0, 45.45], [-4.25, 3.92, 43.81], [-3.09, 5.39, 43.68], [-7.17, 2.83, 42.7], [-5.82, 4.5, 42.65], [-7.35, 2.57, 40.57], [-5.64, 4.75, 40.52], [-4.61, 3.47, 39.54], [-5.78, 2.0, 39.41], [-4.25, 3.92, 37.77], [-3.09, 5.39, 37.64], [-7.17, 2.83, 36.66], [-5.82, 4.5, 36.61], [-7.39, 2.62, 34.53], [-5.71, 4.79, 34.5], [-4.69, 3.51, 33.54], [-5.84, 2.03, 33.37], [-4.39, 4.05, 31.8], [-3.19, 5.54, 31.61], [-7.24, 2.79, 30.63], [-5.95, 4.43, 30.56], [-4.82, 0.64, 52.57], [-3.06, 2.89, 52.55], [-2.04, 1.6, 51.64], [-3.23, 0.09, 51.48], [-1.72, 2.0, 49.83], [-8.69, 3.47, 49.69], [-4.63, 0.9, 48.73], [-3.29, 2.58, 48.68], [-4.81, 0.65, 46.61], [-3.11, 2.82, 46.56], [-2.08, 1.54, 45.58], [-3.24, 0.07, 45.45], [-1.71, 2.0, 43.81], [-8.68, 3.47, 43.68], [-4.63, 0.9, 42.7], [-3.29, 2.57, 42.65], [-4.81, 0.65, 40.57], [-3.11, 2.82, 40.52], [-2.08, 1.54, 39.54], [-3.24, 0.07, 39.41], [-1.71, 2.0, 37.77], [-8.68, 3.47, 37.64], [-4.63, 0.9, 36.66], [-3.29, 2.57, 36.61], [-4.87, 0.69, 34.55], [-3.17, 2.86, 34.5], [-2.15, 1.56, 33.54], [-3.32, 0.09, 33.41], [-1.77, 2.06, 31.81], [-8.71, 3.5, 31.63], [-4.53, 1.1, 30.64], [-3.31, 2.81, 30.68], [-4.32, 6.41, 52.57], [-0.52, 0.97, 52.55], [-9.66, 7.37, 51.64], [-2.73, 5.86, 51.48], [-7.3, 0.08, 49.83], [-6.15, 1.55, 49.69], [-4.13, 6.68, 48.73], [-0.75, 0.65, 48.68], [-4.3, 6.42, 46.61], [-0.57, 0.9, 46.56], [-9.69, 7.32, 45.58], [-2.73, 5.85, 45.45], [-7.3, 0.07, 43.81], [-6.14, 1.54, 43.68], [-4.12, 6.68, 42.7], [-0.75, 0.65, 42.65], [-4.3, 6.42, 40.57], [-0.57, 0.9, 40.52], [-9.69, 7.32, 39.54], [-2.73, 5.85, 39.41], [-7.3, 0.07, 37.77], [-6.14, 1.54, 37.64], [-4.12, 6.68, 36.66], [-0.75, 0.65, 36.61], [-4.35, 6.45, 34.55], [-0.61, 0.94, 34.49], [-9.72, 7.36, 33.5], [-2.77, 5.9, 33.41], [-7.27, 0.04, 31.71], [-6.1, 1.55, 31.55], [-4.06, 6.92, 30.71], [-0.71, 0.78, 30.7], [-1.78, 4.49, 52.57], [-8.13, 6.74, 52.55], [-7.12, 5.44, 51.64], [-8.31, 3.94, 51.48], [-6.8, 5.85, 49.83], [-5.64, 7.32, 49.69], [-1.59, 4.75, 48.73], [-8.37, 6.43, 48.68], [-1.76, 4.5, 46.61], [-8.18, 6.67, 46.56], [-7.15, 5.39, 45.58], [-8.32, 3.92, 45.45], [-6.79, 5.85, 43.81], [-5.63, 7.32, 43.68], [-1.58, 4.75, 42.7], [-8.36, 6.42, 42.65], [-1.76, 4.5, 40.57], [-8.18, 6.67, 40.52], [-7.15, 5.39, 39.54], [-8.32, 3.92, 39.41], [-6.79, 5.85, 37.77], [-5.63, 7.32, 37.64], [-1.58, 4.75, 36.66], [-8.36, 6.42, 36.61], [-1.8, 4.54, 34.53], [-8.22, 6.71, 34.49], [-7.18, 5.46, 33.47], [-8.34, 3.99, 33.39], [-6.85, 5.9, 31.64], [-5.64, 7.44, 31.58], [-1.71, 4.71, 30.73], [-8.53, 6.25, 30.53]], "relaxed_positions_A": [[-6.12, 4.83, 7.91], [-4.09, 7.06, 8.94], [-8.09, 7.11, 8.91], [-8.14, 0.68, 10.0], [-4.05, 0.74, 10.05], [-6.11, 2.52, 10.73], [-2.01, 2.46, 10.79], [-4.01, 4.95, 11.47], [-8.18, 4.96, 11.44], [-2.02, 7.46, 12.48], [-6.1, 7.46, 12.5], [-6.09, 1.47, 13.34], [-2.03, 1.45, 13.35], [-4.06, 3.08, 14.26], [-8.12, 3.08, 14.26], [-2.03, 5.56, 15.07], [-6.09, 5.56, 15.07], [-6.09, 0.34, 15.87], [-2.03, 0.34, 15.87], [-4.06, 1.97, 16.8], [-8.12, 1.97, 16.8], [-2.03, 3.61, 17.74], [-6.09, 3.61, 17.74], [-8.12, 6.09, 18.54], [-4.06, 6.09, 18.54], [-4.06, 0.87, 19.35], [-8.12, 0.87, 19.35], [-2.03, 2.51, 20.28], [-6.09, 2.51, 20.28], [-8.12, 4.15, 21.22], [-4.06, 4.15, 21.22], [-6.09, 6.63, 22.02], [-2.03, 6.63, 22.02], [-2.03, 1.41, 22.82], [-6.09, 1.41, 22.82], [-8.14, 3.03, 23.77], [-4.06, 3.04, 23.78], [-6.11, 4.63, 24.72], [-2.01, 4.72, 24.74], [-4.05, 7.13, 25.45], [-8.13, 7.22, 25.52], [-8.29, 1.88, 26.39], [-3.99, 1.93, 26.18], [-6.15, 3.37, 27.16], [-1.9, 3.81, 27.3], [-4.17, 4.44, 28.5], [-7.87, 5.31, 28.02], [-5.54, 7.44, 28.4], [-7.28, 2.52, 52.55], [-5.51, 4.77, 52.53], [-4.5, 3.47, 51.62], [-5.69, 1.97, 51.46], [-4.18, 3.88, 49.81], [-3.02, 5.35, 49.67], [-7.09, 2.78, 48.71], [-5.75, 4.45, 48.66], [-7.26, 2.52, 46.59], [-5.56, 4.7, 46.54], [-4.53, 3.42, 45.56], [-5.69, 1.95, 45.43], [-4.17, 3.87, 43.79], [-3.01, 5.34, 43.66], [-7.08, 2.78, 42.68], [-5.74, 4.45, 42.62], [-7.26, 2.52, 40.55], [-5.56, 4.7, 40.5], [-4.53, 3.42, 39.52], [-5.69, 1.95, 39.38], [-4.17, 3.87, 37.75], [-3.01, 5.34, 37.62], [-7.08, 2.78, 36.63], [-5.74, 4.45, 36.58], [-7.38, 2.63, 34.51], [-5.7, 4.81, 34.47], [-4.68, 3.51, 33.52], [-5.84, 2.03, 33.34], [-4.36, 4.04, 31.77], [-3.17, 5.53, 31.58], [-7.22, 2.82, 30.6], [-5.93, 4.46, 30.57], [-4.74, 0.59, 52.55], [-2.97, 2.85, 52.53], [-1.96, 1.55, 51.62], [-3.15, 0.04, 51.46], [-1.64, 1.96, 49.81], [-8.6, 3.42, 49.67], [-4.55, 0.86, 48.71], [-3.21, 2.53, 48.66], [-4.72, 0.6, 46.59], [-3.02, 2.78, 46.54], [-1.99, 1.5, 45.56], [-3.15, 0.02, 45.43], [-1.63, 1.95, 43.79], [-8.59, 3.42, 43.66], [-4.55, 0.85, 42.68], [-3.2, 2.52, 42.62], [-4.72, 0.6, 40.55], [-3.02, 2.78, 40.5], [-1.99, 1.5, 39.52], [-3.15, 0.02, 39.38], [-1.63, 1.95, 37.75], [-8.59, 3.42, 37.62], [-4.55, 0.85, 36.63], [-3.2, 2.52, 36.58], [-4.86, 0.7, 34.53], [-3.15, 2.88, 34.47], [-2.14, 1.57, 33.52], [-3.31, 0.11, 33.39], [-1.76, 2.05, 31.77], [-8.71, 3.5, 31.6], [-4.54, 1.09, 30.62], [-3.31, 2.79, 30.66], [-4.23, 6.37, 52.55], [-0.44, 0.92, 52.53], [-9.58, 7.32, 51.62], [-2.64, 5.82, 51.46], [-7.22, 0.03, 49.81], [-6.06, 1.5, 49.67], [-4.04, 6.63, 48.71], [-0.67, 0.6, 48.66], [-4.22, 6.37, 46.59], [-0.48, 0.85, 46.54], [-9.61, 7.27, 45.56], [-2.65, 5.8, 45.43], [-7.22, 0.02, 43.79], [-6.06, 1.5, 43.66], [-4.04, 6.63, 42.68], [-0.66, 0.6, 42.62], [-4.22, 6.37, 40.55], [-0.48, 0.85, 40.5], [-9.61, 7.27, 39.52], [-2.65, 5.8, 39.38], [-7.22, 0.02, 37.75], [-6.06, 1.5, 37.62], [-4.04, 6.63, 36.63], [-0.66, 0.6, 36.58], [-4.34, 6.46, 34.52], [-0.6, 0.95, 34.46], [-9.72, 7.37, 33.48], [-2.77, 5.91, 33.37], [-7.28, 0.06, 31.68], [-6.11, 1.56, 31.53], [-4.06, 6.91, 30.69], [-0.71, 0.78, 30.65], [-1.69, 4.44, 52.55], [-8.05, 6.7, 52.53], [-7.04, 5.4, 51.62], [-8.23, 3.89, 51.46], [-6.71, 5.81, 49.81], [-5.56, 7.27, 49.67], [-1.5, 4.71, 48.71], [-8.28, 6.38, 48.66], [-1.68, 4.45, 46.59], [-8.1, 6.63, 46.54], [-7.07, 5.35, 45.56], [-8.23, 3.87, 45.43], [-6.71, 5.8, 43.79], [-5.55, 7.27, 43.66], [-1.5, 4.7, 42.68], [-8.28, 6.37, 42.62], [-1.68, 4.45, 40.55], [-8.1, 6.63, 40.5], [-7.07, 5.35, 39.52], [-8.23, 3.87, 39.38], [-6.71, 5.8, 37.75], [-5.55, 7.27, 37.62], [-1.5, 4.7, 36.63], [-8.28, 6.37, 36.58], [-1.79, 4.55, 34.51], [-8.22, 6.72, 34.46], [-7.18, 5.46, 33.46], [-8.34, 3.99, 33.36], [-6.85, 5.91, 31.64], [-5.64, 7.44, 31.57], [-1.69, 4.71, 30.67], [-8.51, 6.28, 30.52]], "largest_force_eV_per_A": 0.047}, "notes_on_the_results": {"warnings": ["RbTbS₂'s bare levels, and so the dipole, are those of its partly filled plane, and may be far from a real surface's. So may the line-up, where the crystals hardly bond."]}, "run_times": ["structure search with the learned potential PET-MAD and D3 (176 atoms): 483 s on 16 vCPUs (AMD EPYC).", "r²SCAN+rVV10 potentials and edges of a bulk crystal in our DFT code, 2 runs (4 to 8 atoms): 4 to 5 s each on 16 vCPUs (AMD EPYC).", "HSE06 band edges of a bulk crystal in our DFT code (4 atoms): 20 s on 16 vCPUs (AMD EPYC).", "HSE06 band edges of a bulk crystal in our DFT code (8 atoms): 5 s on 16 vCPUs (AMD EPYC).", "r²SCAN+rVV10 relaxation of a slab in our DFT code, 3 runs (48 to 176 atoms): 47 to 289 s each on 16 vCPUs (AMD EPYC, Intel Xeon).", "r²SCAN+rVV10 single point of a slab in our DFT code, 3 runs (48 to 176 atoms): 34 to 330 s each on 16 vCPUs (AMD EPYC)."]}